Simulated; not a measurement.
{"reaction": "Ir(acac)(cod) + Si2H6 → Ir(SiH3)(cod) + SiH3OC(CH3)(CHC(CH3)(O))", "what": "Silylation in the gas: acac on Ir changes places with SiH3 on the Si of Si2H6.", "abbreviations": {"acac": "acetylacetonate, C5H7O2", "cod": "1,5-cyclooctadiene, C8H12"}, "about": "One reaction of two uncharged molecules in the gas. The first is a precursor for atomic layer or chemical vapour deposition, a fragment of one or the product of its earlier exchanges, and the other a co-reactant, etchant, by-product or radical that it may meet. Such reactions run where doses overlap, and are only analogues of those on a surface. The reaction was listed by rule, so the same pair may react faster in another way, and its molecules may never have been made. Each is taken as a monomer, though some, such as BH3 and many of Al's, dimerise. Formulas show which atoms are joined, and no multiple bonds.", "method": {"program": "PySCF 2.15.1, in Gaussian basis sets with density fitting. Elements beyond Kr have scalar-relativistic core potentials, and lighter ones no relativity.", "search": "The learned potential OrbMol-v2 searched each molecule's shapes, conformers and spins. It sought the path from random guesses with the bonds half made, and by drawing the free molecules together, and followed each saddle down on both sides. Isomers of one complex are taken to interconvert freely.", "structures": "The lowest few forms of each molecule and the lowest path's saddles were relaxed in ωB97X-D3(BJ), in def2-TZVP with def2-SVP on C and H. So were that path's intermediates, and the reactants' complex and the deepest one where the potential binds them by over 34 kJ/mol, in one whole spin. That functional also gave the harmonic vibrations (by finite differences), the dipoles, the Mayer bond orders and the Hirshfeld charges, whose free atoms are spherical, spin-restricted Hartree–Fock ones.", "energies": "Single points on those structures in def2-TZVPD, with no counterpoise correction. ωB97M-V is the main method, and each molecule has the spin that is lowest in it. Open shells are unrestricted, and so is a singlet saddle, pair's complex or molecule with a partly filled d shell, where ωB97X-D3(BJ) finds that lower. Those states were tested for stability only in that functional, from which the others start. The d⁰ molecules of Cr, Ru and Os were tested too, unless a doubt says otherwise, but are taken as open shells only where all four functionals prefer that by 8 kJ/mol or more, since exact exchange favours it. Other singlet molecules are restricted and untested. r²SCAN has no exact exchange, and usually puts barriers too low. Spin–orbit coupling is left out, but for the levels of free O, OH and halogen atoms, which are from separate first-order PBE0 runs in our DFT code.", "thermal_terms": "Ideal gases at 1 bar, of rigid rotors with unscaled harmonic vibrations, each in one conformer. The entropy of modes under about 100 cm⁻¹ is damped by Grimme's formula. All the methods share these terms.", "rates": "Transition-state theory from the free reactants over each saddle, with Eckart's tunnelling. That is in series with their meeting, as hard spheres 5 Å across, and with the products' parting, by detailed balance with such a meeting (or for a single product, with its falling apart at kT/h). They're forward rates, in the limit of high pressure, with any complex in a steady state. An error of 10 kJ/mol changes one eightfold at 300 °C. The shared entropies' error can be tenfold too, and isn't in the spread."}, "known_errors": ["Against measurements on small molecules, ωB97M-V missed three of our five marks. Its reaction enthalpies are off by 7 kJ/mol on average (8%) in 27 cases with no transition metal, which passed, and by 20 (24%) in 14 with one, which missed. Its 16 rates of abstraction are off threefold on average, which passed. Its 12 other rates are off twentyfold, and their changes between like cases by 106%, which missed. The worst are its only two of transition metals: Ti(NMe2)4 with NH3 is ten million times too slow, for no known reason, and Fe(CO)4 with H2, which changes spin, 20,000 times too fast. Its 20 activation energies are off by 7 kJ/mol (42%), which missed. In that order CCSD(T), which lacks that Ti case, is off by 6%, 16%, elevenfold, eightfold and 21%. Four more cases have no calculated rate. Nearly all the rates are of silanes and germanes, and none is of Mo, W, Ru, Rh or Ir, nor of an exchange between centres, a silylation, an addition to an oxo or a transfer of O.", "In 47 random cases with a rate, most of them small, a separate search from other random starts gave one over ten times higher in 1 (2%), by 300,000 times, and over ten times lower in 2.", "DFT refines only the potential's lowest saddle for a stage, unless that fails. "], "molecules": {"Ir(acac)(cod)": {"spin": "singlet", "reacting_bonds": ["Ir–O 2.06 Å, order 0.44; summed over that group's 2 donor atoms, 0.87"], "charges_e": ["Ir +0.20"], "dipole_D": 1.87, "symmetry_number": 2}, "Si2H6": {"spin": "singlet", "reacting_bonds": ["Si–Si 2.33 Å, order 0.95"], "charges_e": ["Si +0.20"], "dipole_D": 0.0, "symmetry_number": 6}, "Ir(SiH3)(cod)": {"spin": "singlet", "reacting_bonds": ["Ir–Si 2.38 Å, order 0.93"], "charges_e": ["Ir +0.15"], "dipole_D": 4.33, "symmetry_number": 1}, "SiH3OC(CH3)(CHC(CH3)(O))": {"spin": "singlet", "reacting_bonds": ["Si–O 1.70 Å, order 0.90; summed over that group's 2 donor atoms, 1.13"], "charges_e": ["Si +0.35"], "dipole_D": 3.84, "symmetry_number": 1}}, "reaction_enthalpy_at_298_K_kJ_mol": {"ωB97M-V": 117.6, "PW6B95-D3(BJ)": 114.1, "PBE0-D3(BJ)": 124.3, "r²SCAN-D4": 130.1, "range": "16.0 kJ/mol, 13% of their mean size", "signs": "agree"}, "of_which_zero_point_kJ_mol": 0.0, "reaction_entropy_at_298_K_J_mol_K": 43.4, "ωB97M-V_reaction_free_energy_at_1_bar_kJ_mol": {"100 °C": 101.4, "200 °C": 97.2, "300 °C": 93.0, "400 °C": 88.8}, "paths": [{"whole_spin": "singlet", "tries": 328, "path": "The lowest found. A lower one may exist.", "another_search": "Those tries were in two searches, of which the other found no path.", "stages": [{"saddle_between": "the reactants' complex and an intermediate that of the reacting bonds has only the old Ir–O and the new Ir–Si, by descents on the potential, whose saddle is like this one", "imaginary_mode_cm-1": "151i", "enthalpy_over_the_free_reactants_at_298_K_kJ_mol": {"ωB97M-V": 44.7, "PW6B95-D3(BJ)": 39.2, "PBE0-D3(BJ)": 41.8, "r²SCAN-D4": 45.5, "range": "6.3 kJ/mol, 15% of their mean size", "signs": "agree"}, "of_which_zero_point_kJ_mol": 8.0, "entropy_at_298_K_J_mol_K": -180.4, "parting": ["Ir–O 2.07 Å, order 0.45; summed over that group's 2 donor atoms, 0.80", "Si–Si 2.39 Å, order 0.88"], "forming": ["Ir–Si 2.77 Å, order 0.29", "Si–O 2.90 Å, order 0.00"], "other_bonds_between_the_two": ["Ir–Si 3.04 Å, order 0.13"], "charge_on_the_first_reactants_atoms_e": 0.13, "structure_Å": "Ir 0.00 0.00 0.00; C -4.09 1.65 0.42; H -3.82 2.38 1.20; H -4.80 2.11 -0.28; H -4.58 0.80 0.92; C -2.83 1.16 -0.25; O -1.94 0.74 0.54; C -2.75 1.19 -1.66; H -3.61 1.57 -2.20; C -1.64 0.79 -2.42; C -1.69 0.90 -3.92; H -0.86 1.53 -4.27; H -1.54 -0.10 -4.35; H -2.65 1.31 -4.28; O -0.54 0.33 -1.97; C 0.71 -0.81 1.84; H -0.06 -1.44 2.30; C 0.53 0.59 1.95; H -0.40 0.94 2.42; C 1.71 1.55 2.01; H 1.48 2.37 2.70; H 2.58 1.03 2.45; C 2.05 2.10 0.62; H 3.12 2.36 0.54; H 1.49 3.03 0.45; C 1.66 1.13 -0.48; H 1.49 1.60 -1.45; C 2.01 -0.27 -0.52; H 2.12 -0.69 -1.52; C 2.90 -0.91 0.55; H 3.65 -0.18 0.89; H 3.47 -1.73 0.09; C 2.08 -1.45 1.74; H 1.94 -2.54 1.63; H 2.62 -1.32 2.69; Si -0.17 -2.60 -0.91; H 0.30 -1.96 -2.15; H -0.94 -3.78 -1.45; H 0.93 -3.22 -0.15; Si -2.10 -2.16 0.43; H -2.31 -3.59 0.78; H -3.21 -1.73 -0.46; H -2.16 -1.43 1.71"}, {"saddle_between": "an intermediate that of the reacting bonds has only the old Ir–O and the new Ir–Si and the products' complex, by descents in DFT", "imaginary_mode_cm-1": "96i", "enthalpy_over_the_free_reactants_at_298_K_kJ_mol": {"ωB97M-V": 19.9, "PW6B95-D3(BJ)": 22.3, "PBE0-D3(BJ)": 34.2, "r²SCAN-D4": 35.9, "range": "16.0 kJ/mol, 57% of their mean size", "signs": "agree"}, "of_which_zero_point_kJ_mol": 8.4, "entropy_at_298_K_J_mol_K": -186.8, "parting": ["Ir–O 2.23 Å, order 0.26; summed over that group's 2 donor atoms, 0.36", "Si–Si 3.22 Å, order 0.07"], "forming": ["Ir–Si 2.35 Å, order 0.96", "Si–O 1.75 Å, order 0.79"], "other_bonds_between_the_two": ["Ir–Si 2.69 Å, order 0.45"], "charge_on_the_first_reactants_atoms_e": 0.14, "structure_Å": "Ir 0.00 0.00 0.00; C -4.25 0.66 1.49; H -4.78 1.50 1.02; H -4.99 -0.15 1.63; H -3.85 0.97 2.46; C -3.14 0.20 0.59; O -1.97 0.30 0.99; C -3.53 -0.30 -0.72; H -4.59 -0.20 -0.97; C -2.73 -0.87 -1.66; C -3.28 -1.28 -3.00; H -2.86 -0.64 -3.79; H -2.99 -2.32 -3.24; H -4.37 -1.19 -3.01; O -1.44 -1.13 -1.43; C 0.62 -2.06 0.80; H -0.20 -2.71 0.48; C 0.43 -1.23 1.89; H -0.55 -1.22 2.37; C 1.58 -0.60 2.65; H 1.33 -0.58 3.72; H 2.47 -1.26 2.56; C 1.91 0.82 2.16; H 2.96 1.07 2.41; H 1.28 1.54 2.71; C 1.63 1.02 0.69; H 1.66 2.08 0.42; C 2.02 0.10 -0.38; H 2.28 0.58 -1.33; C 2.85 -1.17 -0.11; H 3.60 -0.95 0.67; H 3.43 -1.41 -1.01; C 2.01 -2.40 0.29; H 1.90 -3.07 -0.58; H 2.54 -2.99 1.06; Si -0.46 1.91 -1.30; H -1.12 3.00 -0.51; H -1.41 1.66 -2.44; H 0.74 2.54 -1.94; Si -0.04 -1.05 -2.48; H 0.63 0.16 -2.99; H -0.69 -1.57 -3.72; H 0.88 -2.14 -2.09"}], "lowest_complexes_found": [{"what": "an intermediate that of the reacting bonds has only the old Ir–O and the new Ir–Si", "enthalpy_over_the_free_reactants_at_298_K_kJ_mol": {"ωB97M-V": -89.3, "PW6B95-D3(BJ)": -74.3, "PBE0-D3(BJ)": -71.6, "r²SCAN-D4": -73.5, "range": "17.7 kJ/mol, 23% of their mean size", "signs": "agree"}, "entropy_at_298_K_J_mol_K": -176.0, "parting": ["Ir–O 2.07 Å, order 0.47; summed over that group's 2 donor atoms, 0.82", "Si–Si 3.00 Å, order 0.15"], "forming": ["Ir–Si 2.36 Å, order 0.92", "Si–O 2.80 Å, order 0.00; summed over that group's 2 donor atoms, 0.03"], "other_bonds_between_the_two": ["Ir–Si 2.36 Å, order 0.93"], "charge_on_the_first_reactants_atoms_e": 0.24}]}], "rates": {"°C": [100, 200, 300, 400], "log10_rate_constant_cm3_per_molecule_and_s": {"ωB97M-V": [-23.8, -20.9, -19.7, -19.0], "PW6B95-D3(BJ)": [-23.4, -20.3, -19.3, -18.6], "PBE0-D3(BJ)": [-24.8, -21.2, -19.6, -18.9], "r²SCAN-D4": [-25.6, -21.8, -20.0, -19.2], "range": [2.2, 1.5, 0.7, 0.6]}, "ωB97M-V_log10_chance_per_collision": [-14.3, -11.4, -10.3, -9.6], "ωB97M-V_limited_at_300_°C_by": "a saddle", "ωB97M-V_tunnelling_factor_at_the_highest_saddle": [1.0, 1.0, 1.0, 1.0]}, "doubts": ["Some of these results are doubtful; see the notes after them."], "notes_on_the_results": {"doubts": ["Only one of the two searches found the lowest saddle, and it found no other near it. So this pair's saddles are easily missed, and a far lower one may exist."]}, "run_times": ["search over shapes, conformers and spins, with the learned potential OrbMol-v2, 2 runs (25 to 35 atoms): 69 to 185 s each on 16 vCPUs (AMD EPYC, Intel Xeon).", "ωB97X-D3(BJ) relaxations and vibrations, and single points in four functionals, in PySCF (35 atoms): 6,619 s on 16 vCPUs (AMD EPYC).", "search over shapes, conformers and spins, with the learned potential OrbMol-v2, 2 runs (8 to 18 atoms): 16 to 99 s each on 4 vCPUs (AMD EPYC, Intel Xeon).", "ωB97X-D3(BJ) relaxations and vibrations, and single points in four functionals, in PySCF (8 atoms): 60 s on 4 vCPUs (AMD EPYC).", "ωB97X-D3(BJ) relaxations and vibrations, and single points in four functionals, in PySCF, 2 runs (18 to 25 atoms): 952 to 3,334 s each on 8 vCPUs (AMD EPYC).", "search for a reaction's path, with the learned potential OrbMol-v2 (43 atoms): 1,949 s on 16 vCPUs (Intel Xeon).", "ωB97X-D3(BJ) relaxation of a complex, its vibrations, and single points in four functionals, in PySCF, 2 runs (43 atoms): 10,894 to 11,749 s each on 32 vCPUs (AMD EPYC).", "search for a reaction's path, with the learned potential OrbMol-v2 (43 atoms): 2,295 s on 32 vCPUs (Intel Xeon).", "ωB97X-D3(BJ) saddle search and vibrations, and single points in four functionals, in PySCF, 2 runs (43 atoms): 10,759 to 21,832 s each on 32 vCPUs (AMD EPYC)."]}